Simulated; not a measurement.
{"formula": "Ba3Sr2Ti5O15", "space_group": "C2/m", "property": "relaxed structure and ground state", "method": {"name": "r²SCANh", "program": "dft", "in_general": "The crystal is relaxed with density functional theory in a plane-wave PAW code, using r²SCANh, a hybrid of r²SCAN with a tenth of exact exchange, with spin. DFT starts from a learned potential's guess (PET-MAD or PET-OMat) where that lies near the starting structure, and from the starting structure too where the guess goes far. A few collinear magnetic orders are tried wherever a moment survives, and the relaxation keeps the starting symmetry unless such an order lowers it. All this is at 0 K, for perfectly ordered crystals, without zero-point energy, spin–orbit coupling, a Hubbard U or long-range dispersion forces. Here r²SCAN relaxes each crystal first and searches its magnetic orders. r²SCANh then relaxes it again on a coarser k-mesh, and its energy is corrected to the usual mesh by the change that r²SCAN shows between the two. That leaves an error of about 2 meV per atom in an insulator, and up to 20 in a metal. Where both functionals give a crystal no moments and a gap of over 0.15 eV, and r²SCAN shows that the coarser mesh displaces its structure, that is corrected in the same way.", "caveats": ["The real crystal has Ba and Sr at random. This is an ordered model of it, in a supercell of five formula units, which isn't cubic."]}, "structure": {"cell": {"a": 16.742, "b": 5.585, "c": 6.841, "beta": 105.8}, "sites": [["Ba", "2a", 0, 0, 0], ["Ba", "4i", 0.4001, 0, 0.6015], ["Sr", "4i", 0.1997, 0, 0.8006], ["Ti", "2c", 0, 0, 0.5], ["Ti", "4i", 0.2011, 0, 0.2998], ["Ti", "4i", 0.3978, 0, 0.0995], ["O", "2b", 0, 0.5, 0], ["O", "4f", 0.25, 0.25, 0.5], ["O", "4i", 0.1006, 0, 0.3997], ["O", "4i", 0.2994, 0, 0.1988], ["O", "8j", 0.0523, 0.2475, 0.7002], ["O", "8j", 0.1532, 0.2504, 0.0972]], "relaxed_in": "r²SCANh", "starting_structure": "a guess, made by putting Sr on some of the Ba sites of a supercell of BaTiO3", "before_relaxation": {"space_group": "C2/m", "cell": {"a": 16.793, "b": 5.598, "c": 6.856, "beta": 105.79}, "sites": [["Ba", "2a", 0, 0, 0], ["Ba", "4i", 0.4, 0, 0.6], ["Sr", "4i", 0.2, 0, 0.8], ["Ti", "2c", 0, 0, 0.5], ["Ti", "4i", 0.2, 0, 0.3], ["Ti", "4i", 0.4, 0, 0.1], ["O", "2b", 0, 0.5, 0], ["O", "4f", 0.25, 0.25, 0.5], ["O", "4i", 0.1, 0, 0.4], ["O", "4i", 0.3, 0, 0.2], ["O", "8j", 0.05, 0.25, 0.7], ["O", "8j", 0.15, 0.25, 0.1]]}}, "values": {"volume_Å3_per_atom": 12.31, "density_g_per_cm3": 5.76, "band_gap_eV": 3.04, "least_direct_gap_eV": 3.16, "magnetic_order": "none"}, "notes_on_the_results": {"notes": ["Relaxed Ba₃Sr₂Ti₅O₁₅: space group C2/m, 25 atoms in the primitive cell, 12.31 Å³ per atom, 5.76 g/cm³", "Neighbours: Ba1 and Ba2 have 12 O at 2.78 to 2.84 Å [BaO₁₂ cuboctahedron]. Sr has 12 O at 2.74 to 2.80 Å [SrO₁₂ cuboctahedron]. Ti1, Ti2 and Ti3 have 6 O at 1.95 to 2.01 Å [TiO₆ octahedron]. O1 has 2 Ti at 2.01 Å (180° apart) and 4 Ba (2 at 2.78 and 2 at 2.79 Å). O2 and O6 have 2 Ti at 1.96 to 1.98 Å (178 to 180° apart), 2 Ba at 2.79 to 2.84 Å and 2 Sr at 2.74 to 2.80 Å. O3 and O5 have 2 Ti at 1.97 to 1.98 Å (179 to 180° apart), 1 Sr at 2.75 to 2.79 Å and 3 Ba at 2.79 to 2.83 Å. O4 has 2 Ti at 1.95 Å (180° apart), 3 Sr (1 at 2.78 and 2 at 2.79 Å) and 1 Ba at 2.81 Å. The shortest Sr–Ti distance is 3.39 Å, Ba–Ti 3.41 Å, Ti–Ti 3.90 Å, Ba–Sr 3.94 Å, Ba–Ba 3.94 Å and Sr–Sr 3.95 Å.", "Formation energy: −3.443 eV per atom, from bcc Ba (space group Im-3m), fcc Sr (space group Fm-3m, ferromagnetic in the lowest state that our search found in r²SCANh, unlike the real metal; the moments lower it by about 15 meV per atom), hcp Ti (space group P6_3/mmc) and O₂ molecules.", "Magnetism: no moments.", "r²SCAN had relaxed the crystal to 12.42 Å³ per atom.", "Band gap (r²SCANh): 3.04 eV, indirect, from the zone-boundary point k = (1, 0, −0.5) to Γ. The least direct gap is 3.16 eV, at a point near k = (0.1, 0.06, 0.11). On this structure r²SCAN's gap is 2.22 eV, and its least direct gap is 2.34 eV. Here k is in the reciprocal axes of the conventional cell."]}, "run_times": {"this_calculation": ["The learned potential PET-MAD, first guess at the structure, which DFT may not use (25 atoms): 16 s on 4 vCPUs (AMD EPYC).", "r²SCAN single point, 3 runs (25 atoms): from 6 s (36 k-points, spin-polarised) to 14 s (147 k-points) on 16 vCPUs (AMD EPYC), summing to 34 s.", "r²SCAN single point (25 atoms, 20 k-points): 9 s on 4 vCPUs (Intel Xeon).", "r²SCAN relaxation (25 atoms, 36 k-points, 4 steps): 9 s on 16 vCPUs (AMD EPYC).", "r²SCANh relaxation (25 atoms, 20 k-points, 5 steps): 42 s on 16 vCPUs (AMD EPYC).", "r²SCAN single point with band energies, 3 runs (25 atoms, 36 k-points): from 8 s (bands at 35 k-points) to 15 s (bands at 72 k-points) on 16 vCPUs (AMD EPYC), summing to 33 s.", "r²SCAN single point with band energies (25 atoms, 36 k-points, bands at 10 k-points): 18 s on 4 vCPUs (Intel Xeon).", "r²SCANh single point with band energies (25 atoms, 36 k-points, bands at 10 k-points): 63 s on 16 vCPUs (AMD EPYC).", "Together these used 51 vCPU-minutes."]}}